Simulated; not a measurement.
{"formula": "Al2(AsO4)(OH)3", "space_group": "C2/m", "property": "orbital make-up of the electronic states", "method": {"name": "r²SCAN, with Löwdin's projections of the states", "program": "our DFT code", "known_error": "In our tests on 61 crystals, our DFT code and VASP agreed within 0.05 eV on a centre and 1 point on a share nine times in ten, but another choice of orbitals often changes a share by 10 to 60% of itself, and typically moves a centre by 0.1 eV, or by 0.3 for an early metal's d and 0.7 for a metal's p."}, "notes": ["Our DFT code projects the states on free atoms' orbitals, made orthogonal by Löwdin's method, and our own script averages over energy, so counts and shares are approximate.", "A shell's centre is the mean energy of the middle 80% of its filled states, over all its element's atoms, and its marks are the means around their 10% and 90% points. Its count includes its share of the bonds, so a formally empty shell has one too.", "What a shell has below the lowest energy that is counted, as in the 2s bands of N, O and F, is left out, so its count can be short.", "Energies are from the valence-band top, and states are counted down to −12 eV, or −17 for As 4s. A shell may have gaps between its marks, so its centre is a mean and needn't be a level. Weight in a distant band can pull a mark far out, and the centre too.", "The shares of the highest filled and the lowest empty state are means over any states that are degenerate with them. Those within 0.3 eV can differ, since a flatter band nearby can outweigh that state.", "The remaining notes are on the crystal's structure and ground state.", "The gap in r²SCAN is typically 20 to 30% too narrow, by our tests."], "caution": "Some of these results are doubtful; see the notes after them.", "values": {"filled_shells": {"Al 3p": {"electrons_per_atom": 0.7, "centre_eV": -3.87, "lower_mark_eV": -7.1, "upper_mark_eV": -1.6}, "H 1s": {"electrons_per_atom": 0.3, "centre_eV": -5.94, "lower_mark_eV": -7.6, "upper_mark_eV": -3.3}, "As 4s": {"electrons_per_atom": 0.5, "centre_eV": -8.73, "lower_mark_eV": -9.0, "upper_mark_eV": -7.0}, "As 4p": {"electrons_per_atom": 1.2, "centre_eV": -4.68, "lower_mark_eV": -5.9, "upper_mark_eV": -2.1}, "O 2p": {"electrons_per_atom": 5.1, "centre_eV": -2.53, "lower_mark_eV": -6.4, "upper_mark_eV": -0.5}}, "shares_within_0.3_eV_of_the_valence_band_top_percent": {"O 2p": 98, "the rest": 1}, "shares_within_0.3_eV_of_the_conduction_band_bottom_percent": {"As 4s": 22, "O 2p": 14, "H 1s": 11, "Al 3p": 6, "As 4p": 1, "the rest": 46}, "shares_of_the_highest_filled_state_percent": {"O 2p": 99, "the rest": 1}, "shares_of_the_lowest_empty_state_percent": {"As 4s": 21, "H 1s": 13, "O 2p": 12, "Al 3p": 3, "the rest": 51}}, "structure": {"cell": {"a": 13.493, "b": 8.218, "c": 5.179, "beta": 112.55}, "sites": [["Al", "4g", 0, 0.1937, 0], ["Al", "4i", 0.1814, 0, 0.9687], ["H", "4i", 0.1294, 0, 0.3899], ["H", "8j", 0.0997, 0.2428, 0.6809], ["As", "4i", 0.3485, 0, 0.6196], ["O", "4i", 0.0857, 0, 0.1896], ["O", "4i", 0.241, 0, 0.7081], ["O", "4i", 0.3013, 0, 0.2678], ["O", "8j", 0.0781, 0.3307, 0.2883], ["O", "8j", 0.1019, 0.1781, 0.8387]], "relaxed_in": "r²SCAN", "starting_structure": "a guess, made by putting other elements into another crystal's structure, and relaxing or resizing it with learned potentials"}, "ground_state": {"method": "r²SCAN", "program": "our DFT code", "energy_above_hull_meV_per_atom": 0, "magnetic_order": "none"}, "notes_on_the_results": {"notes": ["The rest of the states lies in shells that aren't named, such as most elements' outer s, or in no orbital, as between the atoms. At the conduction-band bottom it is so large that the named shells are a poor description."]}, "run_times": {"this_property": ["Our DFT code, r²SCAN single point with density of states (26 atoms, 96 k-points, 768-point k-mesh for the density of states): 35 s on 16 vCPUs (Intel Xeon)."]}}